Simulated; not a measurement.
{"formula": "La13Gd3O24", "space_group": "P1", "property": "orbital make-up of the electronic states", "method": {"name": "r²SCAN, with Löwdin's projections of the states", "program": "our DFT code", "known_error": "In our tests on 61 crystals, our DFT code and VASP agreed within 0.05 eV on a centre and 1 point on a share nine times in ten, but another choice of orbitals often changes a share by 10 to 60% of itself, and typically moves a centre by 0.1 eV, or by 0.3 for an early metal's d and 0.7 for a metal's p."}, "notes": ["Our DFT code projects the states on free atoms' orbitals, made orthogonal by Löwdin's method, and our own script averages over energy, so counts and shares are approximate.", "A shell's centre is the mean energy of the middle 80% of its filled states, over all its element's atoms, and its marks are the means around their 10% and 90% points. Its count includes its share of the bonds, so a formally empty shell has one too.", "What a shell has below the lowest energy that is counted, as in the 2s bands of N, O and F, is left out, so its count can be short.", "r²SCAN puts Gd's filled 4f states about 3 eV too high, and its empty ones too low.", "Energies are from the valence-band top, and states are counted down to −12 eV. A shell may have gaps between its marks, so its centre is a mean and needn't be a level. Weight in a distant band can pull a mark far out, and the centre too.", "The shares of the highest filled and the lowest empty state are means over any states that are degenerate with them. Those within 0.3 eV can differ, since a flatter band nearby can outweigh that state.", "The d shells of La and Gd are wide enough to take in part of the neighbours' states, so their weight in the filled states can be too high.", "The f shell of La is empty in the free atom, so its count is mixed in from other states, and its weight in the filled states depends much on the projection.", "r²SCAN puts the empty f levels of La too low, so their share of the lowest empty states can be too high.", "These states are calculated without spin–orbit coupling, which would split Gd 4f.", "The remaining notes are on the crystal's structure and ground state.", "The gap in r²SCAN is typically 20 to 30% too narrow, by our tests.", "r²SCAN can choose the wrong magnetic order, or give one to a crystal that really has none."], "caution": "Some of these results are doubtful; see the notes after them.", "values": {"filled_shells": {"La 5d": {"electrons_per_atom": 1.2, "centre_eV": -1.66, "lower_mark_eV": -2.3, "upper_mark_eV": -0.7}, "La 4f": {"electrons_per_atom": 0.2, "centre_eV": -0.8, "lower_mark_eV": -1.8, "upper_mark_eV": -0.2}, "Gd 5d": {"electrons_per_atom": 1.2, "centre_eV": -1.63, "lower_mark_eV": -2.3, "upper_mark_eV": -0.7}, "Gd 4f": {"electrons_per_atom": 7.1, "centre_eV": -1.98, "lower_mark_eV": -2.2, "upper_mark_eV": -1.2}, "O 2p": {"electrons_per_atom": 4.8, "centre_eV": -1.16, "lower_mark_eV": -2.2, "upper_mark_eV": -0.3}}, "shares_within_0.3_eV_of_the_valence_band_top_percent": {"O 2p": 86, "La 4f": 3, "Gd 4f": 3, "La 5d": 2, "the rest": 5}, "shares_within_0.3_eV_of_the_conduction_band_bottom_percent": {"La 5d": 26, "La 4f": 15, "O 2p": 7, "Gd 4f": 2, "Gd 5d": 2, "the rest": 47}, "shares_of_the_highest_filled_state_percent": {"O 2p": 84, "Gd 4f": 8, "La 4f": 2, "La 5d": 1, "Gd 5d": 1, "the rest": 4}, "shares_of_the_lowest_empty_state_percent": {"La 5d": 18, "La 4f": 13, "O 2p": 5, "Gd 4f": 2, "Gd 5d": 1, "the rest": 60}, "other_spins_edge_below_the_valence_band_top_eV": 0.04, "other_spins_edge_above_the_conduction_band_bottom_eV": 0.0, "top_and_bottom_have_opposite_spins": true}, "structure": {"cell": {"a": 9.745, "b": 9.745, "c": 9.749, "alpha": 109.39, "beta": 109.36, "gamma": 109.35}, "sites": [["La", "1a", 0, 0, 0], ["La", "1a", 0.0005, 0.5007, 0.4927], ["La", "1a", 0.2488, 0.7742, 0.0276], ["La", "1a", 0.2489, 0.2748, 0.5248], ["La", "1a", 0.2789, 0.0292, 0.8045], ["La", "1a", 0.4693, 0.7459, 0.7748], ["La", "1a", 0.4973, 0.0503, 0.551], ["La", "1a", 0.5256, 0.3094, 0.2746], ["La", "1a", 0.7203, 0.5273, 0.7506], ["La", "1a", 0.7492, 0.776, 0.5222], ["La", "1a", 0.7522, 0.2866, 0.0269], ["La", "1a", 0.7782, 0.0241, 0.3004], ["La", "1a", 0.9761, 0.2516, 0.7779], ["Gd", "1a", 0.0293, 0.8047, 0.2744], ["Gd", "1a", 0.2201, 0.5291, 0.2443], ["Gd", "1a", 0.5002, 0.5598, 0.0589], ["O", "1a", 0.0102, 0.0403, 0.2595], ["O", "1a", 0.0168, 0.0185, 0.7565], ["O", "1a", 0.0198, 0.2902, 0.5615], ["O", "1a", 0.2115, 0.7495, 0.7576], ["O", "1a", 0.2297, 0.509, 0.9939], ["O", "1a", 0.2297, 0.0236, 0.5431], ["O", "1a", 0.2631, 0.5182, 0.4894], ["O", "1a", 0.2766, 0.0447, 0.0642], ["O", "1a", 0.282, 0.7966, 0.2931], ["O", "1a", 0.4762, 0.5417, 0.2919], ["O", "1a", 0.4799, 0.2653, 0.489], ["O", "1a", 0.4875, 0.5051, 0.8005], ["O", "1a", 0.5063, 0.3136, 0.0145], ["O", "1a", 0.5165, 0.8081, 0.0539], ["O", "1a", 0.5218, 0.0123, 0.788], ["O", "1a", 0.7129, 0.0063, 0.5111], ["O", "1a", 0.7232, 0.7881, 0.768], ["O", "1a", 0.7372, 0.2401, 0.2523], ["O", "1a", 0.762, 0.313, 0.7924], ["O", "1a", 0.7763, 0.7546, 0.2736], ["O", "1a", 0.7856, 0.5458, 0.5358], ["O", "1a", 0.9806, 0.7382, 0.0068], ["O", "1a", 0.9862, 0.5534, 0.2656], ["O", "1a", 1.0008, 0.2607, 0.0472]], "relaxed_in": "r²SCAN", "starting_structure": "a guess, made by putting other elements into another crystal's structure, and relaxing or resizing it with learned potentials"}, "ground_state": {"method": "r²SCAN", "program": "our DFT code", "energy_above_hull_meV_per_atom": 10, "magnetic_order": "ferrimagnetic", "kind_of_order_is_decided_in_this_method": false}, "notes_on_the_results": {"notes": ["The rest of the states lies in shells that aren't named, such as most elements' outer s, or in no orbital, as between the atoms. At the conduction-band bottom it is so large that the named shells are a poor description. Most metals' empty p shells aren't projected on, so their neighbours' counts and shares take in part of that weight.", "The remaining notes are on the crystal's structure and ground state.", "The magnetic order is undecided, since the lowest states are too close to rank with confidence."]}, "run_times": {"this_property": ["Our DFT code, r²SCAN single point with density of states (40 atoms, 4×4×4 k-mesh, 7×7×7 k-mesh for the density of states, spin-polarised): 26 min on 16 vCPUs (AMD EPYC)."]}}